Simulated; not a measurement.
{"series": "Reactions with HBr in the gas: protolysis, by its H–Br, at a precursor's I", "what_changes": "the precursor, which may be a fragment of one or the product of its earlier exchanges, and may never have been made", "about": "These values are gathered from the members' own records, and the series may have further members that aren't given here. A pair of members is compared in the methods that have both. The methods disagree on it if two put it in opposite orders, each by more than any stated margin, and it's otherwise too close to tell if one is within that margin. Signs are counted likewise. A percentage is null where the mean size is within the margin. Agreement between methods doesn't show that they're right.", "quantities": [{"quantity": "the reaction's enthalpy at 298 K, in kJ/mol", "methods_and_checks": ["Single points in def2-TZVPD in PySCF, on ωB97X-D3(BJ) structures (or in a few cases ωB97X-V's) that the learned potential OrbMol-v2 proposed, with harmonic thermal terms. Each is one reaction of free molecules in the gas, which was listed by rule, and the pair may react faster in another way. Against measurements on small molecules, ωB97M-V missed three of our five marks. Its reaction enthalpies are off by 7 kJ/mol on average (8%) in 27 cases with no transition metal, which passed, and by 20 (24%) in 14 with one, which missed. Its 16 rates of abstraction are off threefold on average, which passed. Its 12 other rates are off twentyfold, and their changes between like cases by 106%, which missed. The worst are its only two of transition metals: Ti(NMe2)4 with NH3 is ten million times too slow, for no known reason, and Fe(CO)4 with H2, which changes spin, 20,000 times too fast. Its 20 activation energies are off by 7 kJ/mol (42%), which missed. In that order CCSD(T), which lacks that Ti case, is off by 6%, 16%, elevenfold, eightfold and 21%. Four more cases have no calculated rate. Nearly all the rates are of silanes and germanes, and none is of Mo, W, Ru, Rh or Ir, nor of an exchange between centres, a silylation, an addition to an oxo or a transfer of O."], "members": [{"member": "HfI4 + HBr → HfBrI3 + HI", "ωB97M-V": -15.9, "PW6B95-D3(BJ)": -12.3, "PBE0-D3(BJ)": -12.0, "r²SCAN-D4": -15.3}, {"member": "SiH2I2 + HBr → SiH2BrI + HI", "ωB97M-V": -11.1, "PW6B95-D3(BJ)": -8.6, "PBE0-D3(BJ)": -7.1, "r²SCAN-D4": -9.7}, {"member": "TaI5 + HBr → TaBrI4 + HI", "ωB97M-V": -16.6, "PW6B95-D3(BJ)": -10.6, "PBE0-D3(BJ)": -11.0, "r²SCAN-D4": -16.0}, {"member": "TiI4 + HBr → TiBrI3 + HI", "note": "Its own record has doubts.", "ωB97M-V": -13.0, "PBE0-D3(BJ)": -8.4, "r²SCAN-D4": -11.1}], "agreement": {"margin": 4.0, "all methods": {"on_each_member's_sign": {"agree": 4, "disagree": 0}, "on_each_pair's_order": {"agree": 0, "disagree": 0, "too_close_to_tell": 6}}, "PBE0-D3(BJ) against ωB97M-V": {"on_each_member's_sign": {"agree": 4, "disagree": 0}, "on_each_pair's_order": {"agree": 1, "disagree": 0, "too_close_to_tell": 5}, "mean_difference": 4.53, "mean_absolute_difference_as_percent_of_the_mean_size": 32.0, "mean_absolute_difference_in_changes_between_members_as_percent_of_their_mean_size": null}, "r²SCAN-D4 against ωB97M-V": {"on_each_member's_sign": {"agree": 4, "disagree": 0}, "on_each_pair's_order": {"agree": 2, "disagree": 0, "too_close_to_tell": 4}, "mean_difference": 1.13, "mean_absolute_difference_as_percent_of_the_mean_size": 8.0, "mean_absolute_difference_in_changes_between_members_as_percent_of_their_mean_size": null}, "PW6B95-D3(BJ) against ωB97M-V": {"on_each_member's_sign": {"agree": 3, "disagree": 0}, "on_each_pair's_order": {"agree": 0, "disagree": 0, "too_close_to_tell": 3}, "mean_difference": 4.03, "mean_absolute_difference_as_percent_of_the_mean_size": 27.8, "mean_absolute_difference_in_changes_between_members_as_percent_of_their_mean_size": null}}}, {"quantity": "the enthalpy of the fastest path's highest saddle over the free reactants at 298 K, in kJ/mol", "methods_and_checks": ["Single points in def2-TZVPD in PySCF, on ωB97X-D3(BJ) structures (or in a few cases ωB97X-V's) that the learned potential OrbMol-v2 proposed, with harmonic thermal terms. Each is one reaction of free molecules in the gas, which was listed by rule, and the pair may react faster in another way. Against measurements on small molecules, ωB97M-V missed three of our five marks. Its reaction enthalpies are off by 7 kJ/mol on average (8%) in 27 cases with no transition metal, which passed, and by 20 (24%) in 14 with one, which missed. Its 16 rates of abstraction are off threefold on average, which passed. Its 12 other rates are off twentyfold, and their changes between like cases by 106%, which missed. The worst are its only two of transition metals: Ti(NMe2)4 with NH3 is ten million times too slow, for no known reason, and Fe(CO)4 with H2, which changes spin, 20,000 times too fast. Its 20 activation energies are off by 7 kJ/mol (42%), which missed. In that order CCSD(T), which lacks that Ti case, is off by 6%, 16%, elevenfold, eightfold and 21%. Four more cases have no calculated rate. Nearly all the rates are of silanes and germanes, and none is of Mo, W, Ru, Rh or Ir, nor of an exchange between centres, a silylation, an addition to an oxo or a transfer of O."], "members": [{"member": "HfI4 + HBr → HfBrI3 + HI", "ωB97M-V": 28.5, "PW6B95-D3(BJ)": 16.9, "PBE0-D3(BJ)": 9.8, "r²SCAN-D4": 11.2}, {"member": "SiH2I2 + HBr → SiH2BrI + HI", "ωB97M-V": 144.8, "PW6B95-D3(BJ)": 134.6, "PBE0-D3(BJ)": 125.9, "r²SCAN-D4": 127.7}, {"member": "TaI5 + HBr → TaBrI4 + HI", "ωB97M-V": 14.8, "PW6B95-D3(BJ)": 2.1, "PBE0-D3(BJ)": -1.2, "r²SCAN-D4": 2.5}, {"member": "TiI4 + HBr → TiBrI3 + HI", "note": "Its own record has doubts.", "ωB97M-V": 58.4, "PBE0-D3(BJ)": 36.4, "r²SCAN-D4": 40.3}], "agreement": {"margin": 4.0, "all methods": {"on_each_member's_sign": {"agree": 3, "disagree": 0, "too_close_to_tell": 1}, "on_each_pair's_order": {"agree": 6, "disagree": 0}}, "PBE0-D3(BJ) against ωB97M-V": {"on_each_member's_sign": {"agree": 3, "disagree": 0, "too_close_to_tell": 1}, "on_each_pair's_order": {"agree": 6, "disagree": 0}, "mean_difference": -18.9, "mean_absolute_difference_as_percent_of_the_mean_size": 30.7, "mean_absolute_difference_in_changes_between_members_as_percent_of_their_mean_size": 4.3}, "r²SCAN-D4 against ωB97M-V": {"on_each_member's_sign": {"agree": 3, "disagree": 0, "too_close_to_tell": 1}, "on_each_pair's_order": {"agree": 6, "disagree": 0}, "mean_difference": -16.2, "mean_absolute_difference_as_percent_of_the_mean_size": 26.3, "mean_absolute_difference_in_changes_between_members_as_percent_of_their_mean_size": 4.2}, "PW6B95-D3(BJ) against ωB97M-V": {"on_each_member's_sign": {"agree": 2, "disagree": 0, "too_close_to_tell": 1}, "on_each_pair's_order": {"agree": 3, "disagree": 0}, "mean_difference": -11.5, "mean_absolute_difference_as_percent_of_the_mean_size": 18.3, "mean_absolute_difference_in_changes_between_members_as_percent_of_their_mean_size": 1.9}}}]}